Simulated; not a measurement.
{"formula": "YCu3Te3", "space_group": "Pnnm", "property": "band gap", "method": {"name": "HSE06, without phonons or spin–orbit coupling, but for the values that name the coupling", "program": "dft", "known_error": "In our tests on 80 compounds of Cu or Ag, HSE06 missed the measured gap by 0.35 eV on average, and was usually too narrow."}, "notes": ["The change that spin–orbit coupling makes to the gap is from HSE06 made self-consistent with it.", "The remaining notes are on the crystal's structure and ground state.", "The ground state's band edges weren't searched for again with spin–orbit coupling, so its gap with that may be too wide. The ground state's two gaps alone don't show whether spin–orbit coupling has inverted the bands."], "caution": "The crystal's structure or ground state is in some doubt; see the notes after the results.", "structure": {"cell": {"a": 6.942, "b": 7.633, "c": 12.733}, "sites": [["Y", "4e", 0, 0, 0.1623], ["Cu", "4g", 0.3749, 0.1274, 0], ["Cu", "8h", 0.1224, 0.63, 0.1746], ["Te", "4g", 0.2503, 0.8013, 0], ["Te", "8h", 0.2378, 0.8167, 0.3372]], "relaxed_in": "r²SCAN", "starting_structure": "a guess, made by putting other elements into another crystal's structure, and relaxing or resizing it with learned potentials"}, "values": {"band_gap_eV": 0.97, "gap_type": "direct", "valence_top_at": "Γ", "conduction_bottom_at": "Γ", "least_direct_gap_eV": 0.97, "band_gap_with_spin_orbit_eV": 0.7, "least_direct_gap_with_spin_orbit_eV": 0.7}, "measured": ["Measured on Cu3YTe3 (trigonal, P-3): band gap 0.72 eV (thermal gap from conductivity)."], "ground_state": {"method": "r²SCAN", "program": "dft", "energy_above_hull_meV_per_atom": 15, "band_gap_eV": 0.54, "band_gap_with_spin_orbit_eV": 0.33, "magnetic_order": "none"}, "notes_on_the_results": {"notes": ["The remaining notes are on the crystal's structure and ground state.", "Learned potentials relaxed some other structures of this formula and put them higher, and DFT didn't calculate them, so one may still be lower."]}, "run_times": {"this_property": ["HSE06 single point with band energies, 2 runs (28 atoms): 69 s (18 k-points, bands at 5 k-points) and 2.7 min (24 k-points, bands at 4 k-points) on 32 vCPUs (Intel Xeon).", "HSE06 single point with band energies (28 atoms, 8 k-points, bands at 3 k-points): 64 s on 16 vCPUs (Intel Xeon).", "HSE06 single point, 2 runs (28 atoms): 51 s (18 k-points) and 61 s (24 k-points) on 32 vCPUs (Intel Xeon).", "HSE06 single point (28 atoms, 8 k-points): 18 s on 16 vCPUs (AMD EPYC).", "HSE06+SOC single point (28 atoms, 18 k-points): 10 min on 32 vCPUs (Intel Xeon).", "Together these used 8.9 vCPU-hours."]}}